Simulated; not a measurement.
{"series": "Diffusion of the host's own atoms along the (10-13)[1-210] symmetric tilt boundary of metals", "what_changes": "the host", "about": "These values are gathered from the members' own records, and the series may have further members that aren't given here. A pair of members is compared in the methods that have both. The methods disagree on it if two put it in opposite orders, each by more than any stated margin, and it's otherwise too close to tell if one is within that margin. Signs are counted likewise. A percentage is null where the mean size is within the margin. Agreement between methods doesn't show that they're right.", "quantities": [{"quantity": "activation energy in the easiest direction, in eV", "methods_and_checks": [{"for": ["Co (hcp)"], "about": "Each activation energy counts from the lowest state in its own cell, so a boundary that binds the mover can have a higher one than the crystal and still carry more. H, B, C, N and O were made to travel only as interstitials. This sort missed its lab check, of activation energies in metals. Differences between guests in one metal were off by 0.41 eV, or 148% of their measured size. Differences between metals' self-diffusion were off by 0.50 eV, or 54% of their measured size. Most guests' measurements are of the triple product, which includes segregation, and were compared with the route's top over the guest in the perfect crystal. The median of three of our higher-energy boundaries stood for a polycrystal. Each was taken in its easiest direction, though a real polycrystal needs the harder ones too."}, {"for": ["Ru (hcp)"], "about": "r²SCAN forms and saddles in the DFT code, from a learned potential's search, with the other methods as single points on those structures, scaled to their own lattices. They're at 0 K, with one defect in a small periodic cell. Each activation energy counts from the lowest state in its own cell, so a boundary that binds the mover can have a higher one than the crystal and still carry more. H, B, C, N and O were made to travel only as interstitials. This sort missed its lab check, of activation energies in metals. Differences between guests in one metal were off by 0.41 eV, or 148% of their measured size. Differences between metals' self-diffusion were off by 0.50 eV, or 54% of their measured size. Most guests' measurements are of the triple product, which includes segregation, and were compared with the route's top over the guest in the perfect crystal. The median of three of our higher-energy boundaries stood for a polycrystal. Each was taken in its easiest direction, though a real polycrystal needs the harder ones too."}], "members": [{"member": "Co (hcp)"}, {"member": "Ru (hcp)", "r²SCAN": 2.92, "PBEsol": 3.15, "RPBE": 2.74}]}, {"quantity": "activation energy in the easiest direction less the perfect crystal's, in eV", "methods_and_checks": [{"for": ["Co (hcp)"], "about": "Each activation energy counts from the lowest state in its own cell, so a boundary that binds the mover can have a higher one than the crystal and still carry more. H, B, C, N and O were made to travel only as interstitials. This sort missed its lab check, of activation energies in metals. Differences between guests in one metal were off by 0.41 eV, or 148% of their measured size. Differences between metals' self-diffusion were off by 0.50 eV, or 54% of their measured size. Most guests' measurements are of the triple product, which includes segregation, and were compared with the route's top over the guest in the perfect crystal. The median of three of our higher-energy boundaries stood for a polycrystal. Each was taken in its easiest direction, though a real polycrystal needs the harder ones too."}, {"for": ["Ru (hcp)"], "about": "r²SCAN forms and saddles in the DFT code, from a learned potential's search, with the other methods as single points on those structures, scaled to their own lattices. They're at 0 K, with one defect in a small periodic cell. Each activation energy counts from the lowest state in its own cell, so a boundary that binds the mover can have a higher one than the crystal and still carry more. H, B, C, N and O were made to travel only as interstitials. This sort missed its lab check, of activation energies in metals. Differences between guests in one metal were off by 0.41 eV, or 148% of their measured size. Differences between metals' self-diffusion were off by 0.50 eV, or 54% of their measured size. Most guests' measurements are of the triple product, which includes segregation, and were compared with the route's top over the guest in the perfect crystal. The median of three of our higher-energy boundaries stood for a polycrystal. Each was taken in its easiest direction, though a real polycrystal needs the harder ones too."}], "members": [{"member": "Co (hcp)"}, {"member": "Ru (hcp)", "r²SCAN": -2.35, "PBEsol": -2.41, "RPBE": -2.16}]}]}